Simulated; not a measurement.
{"property": "nucleation of a metal on a surface: a small cluster, flat against heaped", "metal": "Ag", "atoms": 5, "substrate": "Mo(110), with half a layer of O in threefold hollows (2×1)", "series": ["Ag clusters on Mo(110), with half a layer of O in threefold hollows (2×1), by the number of atoms", "Clusters of 5 atoms on Mo(110), with half a layer of O in threefold hollows (2×1), by the metal", "Clusters of 5 Ag atoms, by the substrate"], "slab": "The slab was cut from the bulk crystal, with 4 atomic layers. The lowest 2 are held at the bulk's places. Its cell has 72 atoms. The pattern of O is borrowed from W(110).", "method": "Plane-wave PAW DFT, with a dipole correction, a 3×3 k-mesh and 0.15 eV of Gaussian smearing, from which the energies are extrapolated to none. r²SCAN+rVV10 (cutoff 570 eV) chose the structures. RPBE (510 eV) and PBEsol (510 eV) relaxed those again wherever they give a value, with no wider search. All are on r²SCAN+rVV10's lattice. In the DFT code each final energy had a search for lower electronic states with collinear spins, which doesn't try every magnetic order. There is no spin–orbit, zero-point or thermal term, and no vibrations were calculated. The free atom is in each method's lowest state, which needn't be the real atom's.", "search": "The learned potentials PET-MAD-S v1.6.0 and PET-OMat-S v1.0.0 (with D3) and a third one relaxed 470 random, grown and altered starts, and any that split or came within 4.3 Å of its periodic image was dropped. r²SCAN+rVV10 at 450 eV on a 2×2 k-mesh shifted off Γ began to relax 26 of their low structures, and went on with 8, of which 4 had the full settings. A potential also chose some of the relaxations' steps, but every structure here ends on DFT's own forces (at most 0.06 eV/Å, or 0.08 in the other relaxed methods).", "definitions": "A cluster is heaped if an atom sits on top of others, or stands over 1.2 Å above one and clearly further from the slab, so an upright one counts. Any other is called flat, and can be tilted, puckered or even three-dimensional. Either may be a saddle. One under which a bond of the slab has parted counts apart, as reacted. Reactions, alloying and defects weren't searched for. But for their difference, the energies are of the lower of flat and heaped, and a positive binding is a gain.", "known_errors": "This method missed our own marks against measurements. In r²SCAN+rVV10, dimers' binding on metals had a median error of 47% (0.09 eV; always guessing the measured median gives 34%), too strong in 6 of 14, with the right sign in 10 of 11 changes over 0.1 eV. Lone atoms' binding, nearly all on metals, had a median error of 26% (0.53 eV; always guessing the measured median gives 15%), too strong in 21 of 26, with the right sign in 48 of 62 changes over 0.1 eV. Whether the flat cluster of six is the lower gave the observed wetting in 50 of 59 pairs, and wrongly said 'wets' in 9 and 'does not wet' in 0, while guessing that metals alone are wetted gets 50. No nitride, silica or passivated face was among these. A search of twice the effort from another seed, on 25 random pairs of this sort, ended over 0.1 eV lower for 8 of 129 structures and as much higher for 1 (by at most 1.2 eV, or 11% of that one's binding against free atoms). It found 6 forms that the first hadn't, and missed 3. With a denser mesh (and a metal one layer thicker) or a wider sheet, the binding per atom of 12 clusters of four against free atoms moved by at most 0.09 eV (2%). Heaped less flat moved by at most 0.11 eV (10% of its mean size), but for one case whose new search missed the lowest heap, by 2.0 eV.", "doubts": ["Some of these results are doubtful; see the notes after them."], "note": "Its flat form's atoms differ in height by 1.1 Å, so that form isn't a level layer.", "energies_eV": {"heaped less flat, for the whole cluster (positive if flat is lower)": {"r²SCAN+rVV10": -0.05, "PBEsol": -0.12}, "binding per atom, against lone adatoms": {"r²SCAN+rVV10": 0.06, "RPBE": 0.1, "PBEsol": 0.05}, "binding of the last atom, against a lone adatom": {"r²SCAN+rVV10": -0.03, "RPBE": 0.17, "PBEsol": -0.05}, "energy per atom over the bulk metal": {"r²SCAN+rVV10": 0.73, "RPBE": 0.42, "PBEsol": 0.71}, "binding per atom, against free atoms": {"r²SCAN+rVV10": 2.45, "RPBE": 1.6, "PBEsol": 2.38}, "binding against two clusters, of 3 and 2 atoms": {"r²SCAN+rVV10": -0.57, "RPBE": -0.07, "PBEsol": -0.65}}, "agreement_on_the_sign": {"heaped less flat, for the whole cluster (positive if flat is lower)": "too close to tell, as a value is within 0.05 eV of zero", "binding per atom, against lone adatoms": "all 3 methods agree"}, "changes_of_form": ["In RPBE the flat cluster became heaped."], "structures_in_r²SCAN+rVV10": {"surface_cell_ang": [[10.89, 0.0], [-3.63, 10.27]], "flat": {"shape": "three-dimensional", "raised_atoms": 0, "distances_between_neighbours_ang": [2.74, 2.76, 2.81, 2.83, 2.91], "each_atom's_nearest_in_the_slab_ang": ["O 2.42", "O 2.83, Mo 2.85, Mo 2.91, Mo 2.91, O 3.19", "Mo 2.87, O 2.89, Mo 2.89, Mo 2.93", "Mo 2.84, Mo 2.92, Mo 2.98, O 3.00, O 3.05, O 3.09", "Mo 2.79, Mo 2.87, Mo 2.91, O 2.96, O 3.05, O 3.15"], "heights_over_the_clean_slab's_highest_atom_but_H_ang": [2.26, 1.19, 1.23, 1.23, 1.17], "largest_move_of_a_slab_atom_but_H_ang": 0.1, "bader_charge_e": 0.01, "atoms'_Hirshfeld_moments_muB": [0.0, 0.0, 0.0, 0.0, 0.0], "moment_of_the_cell_muB": 0.0, "work_function_eV": 4.39, "binding_within_the_cluster_lifted_off_and_frozen_eV": 5.55, "binding_of_that_frozen_cluster_to_the_slab_eV": 6.63, "distance_to_its_periodic_image_ang": 5.6, "atoms_from_its_middle_ang": ["Ag 0.07 0.37 0.84", "Ag 1.66 2.42 -0.23", "Ag 2.65 -0.15 -0.18", "Ag -2.63 -0.02 -0.19", "Ag -1.75 -2.62 -0.25"], "nearest_slab_atoms_ang": ["O 0.07 -0.35 -1.46", "Mo -1.43 -1.15 -2.60", "O -0.90 2.24 -1.41", "Mo -2.32 1.43 -2.62", "Mo 0.51 1.31 -2.59", "Mo 3.14 1.43 -2.53", "Mo -0.48 -3.73 -2.57", "Mo 1.46 -1.28 -2.56", "Mo 2.24 4.00 -2.60", "Mo -3.11 -3.85 -2.51", "Mo 4.05 -1.15 -2.56", "O 0.95 -2.92 -1.40", "Mo -4.02 -1.27 -2.51", "O -5.42 -0.33 -1.36", "O -4.56 -2.92 -1.39", "O 4.63 2.26 -1.37", "O 3.66 4.79 -1.37", "Mo -0.35 3.87 -2.52"]}, "heaped": {"shape": "three-dimensional", "raised_atoms": 1, "distances_between_neighbours_ang": [2.65, 2.67, 2.71, 2.77, 2.79, 2.79, 2.81], "each_atom's_nearest_in_the_slab_ang": ["O 3.73", "Mo 2.81, Mo 2.90, Mo 2.91, O 3.02, O 3.04", "O 2.72, Mo 2.77, Mo 2.86, Mo 2.98", "O 2.34", "Mo 2.80, Mo 2.86, O 2.89, Mo 2.96"], "heights_over_the_clean_slab's_highest_atom_but_H_ang": [3.31, 1.22, 1.16, 2.23, 1.17], "largest_move_of_a_slab_atom_but_H_ang": 0.16, "bader_charge_e": 0.12, "atoms'_Hirshfeld_moments_muB": [0.0, 0.0, 0.0, 0.0, 0.0], "moment_of_the_cell_muB": 0.0, "work_function_eV": 4.17, "binding_within_the_cluster_lifted_off_and_frozen_eV": 6.68, "binding_of_that_frozen_cluster_to_the_slab_eV": 5.55, "distance_to_its_periodic_image_ang": 5.3, "atoms_from_its_middle_ang": ["Ag 0.70 -0.96 1.49", "Ag 0.50 -2.76 -0.60", "Ag -0.72 -0.25 -0.66", "Ag 0.96 1.51 0.41", "Ag -1.44 2.46 -0.64"], "nearest_slab_atoms_ang": ["O 1.57 2.14 -1.76", "O -3.18 -0.52 -1.80", "Mo -1.73 -1.43 -2.95", "Mo -0.89 3.88 -2.99", "Mo 0.91 -1.27 -2.94", "Mo 0.01 1.30 -2.95", "Mo -2.61 1.15 -2.91", "O -4.07 2.07 -1.79", "Mo 1.82 -3.87 -2.94", "Mo -0.78 -3.99 -2.91", "O -2.25 -3.07 -1.81", "O 3.28 -3.01 -1.79", "O 0.58 4.70 -1.80", "O 2.41 -0.42 -1.79", "Mo -3.48 3.72 -2.90"]}}, "lone_adatom": {"binding_against_the_free_atom_eV": {"r²SCAN+rVV10": 2.39, "RPBE": 1.5, "PBEsol": 2.33}, "in_r²SCAN+rVV10": {"each_atom's_nearest_in_the_slab_ang": ["Mo 2.78, Mo 2.81, Mo 2.83, O 2.96, O 3.02"], "heights_over_the_clean_slab's_highest_atom_but_H_ang": [1.1], "largest_move_of_a_slab_atom_but_H_ang": 0.06, "bader_charge_e": 0.02, "atoms'_Hirshfeld_moments_muB": [0.0], "moment_of_the_cell_muB": 0.0, "work_function_eV": 4.63}}, "free_atom's_unpaired_electrons": {"r²SCAN+rVV10": 1.0, "RPBE": 1.0, "PBEsol": 1.0}, "bulk_metal_cohesive_energy_eV": {"r²SCAN+rVV10": 3.17, "RPBE": 2.02, "PBEsol": 3.09}, "clean_slab_in_r²SCAN+rVV10": {"work_function_eV": 5.16}, "other_runs": "Those of the lone adatom, the clean slab and the other references are in this pair's record of two atoms, and each smaller cluster's in its own.", "notes_on_the_results": {"doubts": ["With 4 and 5 Ag a learned potential gave a lower structure that came too near its periodic image, such as an endless chain, so a larger cell may hold a lower and longer shape.", "With 2 Ag a reacted structure lies lower in r²SCAN+rVV10, so the intact ones that the energies use are only metastable."]}, "run_times": ["relaxations with a learned potential, and not DFT, 5 runs (77 atoms): 1 to 20 s each on one shared H100.", "search for a cluster's structures on the learned potential PET-MAD-S v1.6.0 (77 atoms): 308 s on 8 vCPUs (Intel Xeon).", "search for a cluster's structures on the learned potential PET-OMat-S v1.0.0 (77 atoms): 425 s on 8 vCPUs (Intel Xeon).", "r²SCAN+rVV10 points of a first look at a cluster, in the DFT code, 9 runs (77 atoms): 10 to 21 s each on one H100.", "r²SCAN+rVV10 points of a first look at a cluster (first steps chosen on PET-MAD-S v1.6.0, corrected to them), in the DFT code, 8 runs (77 atoms): 18 to 24 s each on one H100.", "r²SCAN+rVV10 points of a first look at a cluster (first steps chosen on PET-OMat-S v1.0.0, corrected to them), in the DFT code, 9 runs (77 atoms): 16 to 28 s each on one H100.", "r²SCAN+rVV10 points that relax a cluster (first steps chosen on PET-OMat-S v1.0.0, corrected to them), in the DFT code (77 atoms): 28 s on one H100.", "r²SCAN+rVV10 points that relax a cluster, in the DFT code (77 atoms): 13 s on one H100.", "r²SCAN+rVV10 points that relax a cluster, with the search for lower states (first steps chosen on PET-MAD-S v1.6.0, corrected to them), in the DFT code, 3 runs (77 atoms): 55 to 58 s each on one H100.", "r²SCAN+rVV10 points that relax a cluster, with the search for lower states, in the DFT code (77 atoms): 51 s on one H100.", "RPBE points that relax a cluster, with the search for lower states, in the DFT code (77 atoms): 32 s on one H100.", "PBEsol points that relax a cluster, with the search for lower states, in the DFT code (77 atoms): 29 s on one H100.", "r²SCAN+rVV10 single points of a cluster lifted off its slab, with the search for lower states, in the DFT code, 2 runs (5 atoms): 10 to 12 s each on one H100.", "RPBE points that relax a cluster, with the search for lower states (first steps chosen on PET-MAD-S v1.6.0, corrected to them), in the DFT code (77 atoms): 53 s on one H100.", "PBEsol points that relax a cluster, with the search for lower states (first steps chosen on PET-MAD-S v1.6.0, corrected to them), in the DFT code (77 atoms): 34 s on one H100."]}